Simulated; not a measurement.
{"film": "amorphous In–Ga oxide (In:Ga = 2:1)", "defect": "one F in place of an O", "series": "F atoms in place of O in amorphous In–Ga oxide (In:Ga = 2:1), from site to site", "method": "Plane-wave PAW DFT in our DFT code, at the one k-point (¼, ¼, ¼) and at the film's own fixed lattice. r²SCAN found the structures, with the middle of a smooth cutoff at 330 eV in the searches and then at 540 eV. HSE06, DD-PBE0 and HISS are single points at those structures, at 510 eV. DD-PBE0 has 1/ε∞ = 0.259 of exact exchange, by the film's calculated ε∞, and HISS is a double range-separated hybrid. An even number of electrons was relaxed without spin, and then tested for a lower magnetic state in r²SCAN, but not in the hybrids. \"HSE06, relaxed\" is no single point, but has each structure converged again in HSE06. At each charge DFT relaxed starting structures about the site. Where a first round of those gave a form of the wanted sort, with an even number of electrons, a learned potential proposed more. The lowest form of that sort was taken, which needn't be the lowest in the cell. Where hops were searched, it then settled, step by step, into any lower minimum that it reaches with its charge kept, either over less than 0.2 eV or, if that minimum is no hop away, by a way no higher than its lowest hop. The film wasn't annealed about it. At +1 it's the ion F⁻ at the chosen O's site, or within 2.5 Å of it. At −1, r²SCAN searched for a form that traps two further electrons on metals, of which one lies within 4.2 Å of that site or of the ion. Where there is none, or the level (+1/−1) lies over the conduction edge, it's a shallow donor as far as this search shows, and any such trap is at most metastable. Its starts had the ion at or beside its site, so that form and level are for an ion that has had no time to diffuse away. Parting into a neutral vacancy and a distant ion is often lower, and is estimated apart, where both were calculated. That adds the vacancy's formation energy to that of the added ion that is its cell's lowest in r²SCAN, with no interaction or barrier. Charge 0 wasn't searched, since all three traps of one electron that we tested gave it to the band in a larger cell. A hop moves the defect by over 1.5 Å, or changes which anions are bonded to each other. It keeps its charge all the way, and in r²SCAN has a barrier back of at least 0.15 eV. Ways on which the charge leaves for a band weren't aimed at, and don't count. A move of under 2.5 Å counts only if the ion both loses a metal and gains one. Changing places with an O was hardly searched. A hop may only cross the void that it's in, and leaving that can take several times as much, so the lowest doesn't show how mobile it is. Its hops were aimed at places between the film's atoms. Most leave its own site vacant, though an O may move in. Those by way of a second vacancy, which may be far lower, weren't searched. A hop's barrier is r²SCAN's highest saddle over the start, with no zero-point energy or correction for images. Where it has several, those within 0.1 eV of that one were tested too, and some lower ones, as where its prefactor is large. Its rate adds the waiting time over any of them that lengthens the wait by a quarter or more in some method. An untested one may still be the slowest. A rate is along that one way, and counts no time in any minimum but the start. A hop's end may fall further. A single hop may be undone, so these aren't the activation energies of diffusion. Climbing-image nudged elastic bands (NEBs) ran towards the likeliest neighbouring minima. A saddle was sought at each hump, and any that converged was relaxed down both sides, until saddles, or NEBs with no hump, joined the two ends, or a few rounds had run. The lowest hops found are given, with each sort of end in turn. Rates are from harmonic transition-state theory with quantum modes and no thermal expansion, times Skodje and Truhlar's tunnelling factor for a parabolic barrier. A prefactor is one saddle's rate divided by exp(−barrier/kT), so it includes the zero-point energy, which the barrier leaves out. Every method's rate has r²SCAN's prefactor, in which any other mode within 15 cm⁻¹ of zero counts as 15. The modes are the whole cell's, at the lower cutoff. Structures and charges are r²SCAN's. A way that was still unjoined after a few rounds of NEBs was dropped, unless those put it under every joined hop, in which case more were run. In, Ga and Zn count as bonded to O, F or N within 2.65, 2.35 and 2.5 Å, and to Cl within 0.35 more. Two anions are bonded within 2.1 Å, or 2.3 with Cl. A metal's count of O leaves out an added O₂. Its bond to O is broken or made if it passes that length by 0.15 Å on both sides.", "film's_making": "The film is modelled by 8 cubic, periodic and stoichiometric cells of 180 atoms, with no surface and no hydrogen of their own. A learned potential cooled each from a melt, at 10 K/ps from 1,900 to 700 K, at no pressure. r²SCAN relaxed the cells to zero pressure, though a cube keeps a shear stress of about 1 GPa, and aged them: it put a vacancy (neutral, and +2) or a proton at each O, or a hydride beside each metal atom, relaxed, undid that and relaxed again, and kept any form that was over 0.04 eV lower with no O–O or metal–metal bond. A wider search can still find lower ones. A sputtered or ALD film isn't made so, and its structure may differ.", "known_errors": "At 14 sites of seven such defects in two compositions, r²SCAN's search was repeated with about twice the starts and paths. Two, of F and Cl in an O's place, found lower starts and hadn't ended. Of the others' 14 lowest barriers, eight stayed within 0.05 eV, and six fell, by 3 to 23%, so a lower hop is often missed. Converged again in cells four times as large, in r²SCAN at the lower cutoff, 13 barriers moved by 0.06 eV (root mean square; 4% of their mean), and one of them by about 20%. Another, which moves 26 atoms, didn't converge there. At the same structures, 94 r²SCAN barriers, none of them O₂'s, differed in VASP by 0.05 eV (root mean square; 4% of their mean), and the oxide ion's by 9%. Against the RPA at the same structures, 131 barriers of F, Cl, N₂ and the oxide ion differed by 8% in r²SCAN, 4% in HSE06, 5% in DD-PBE0 and 14% in HISS (root mean squares, over their mean of 1.3 eV). These defects' prefactors weren't tested, and nor was the harmonic approximation.", "lab_check": "We know of no measured barrier or rate that is surely this defect's, so these values are unchecked.", "cell": {"atoms": "In48 Ga24 O108", "side_Å": 13.19, "film's_density_g/cm³": 6.44}, "site": "cell 3, site 81 (In2Ga2), an O that was chosen at random, apart from its cell's others", "charges": [{"charge": "+1", "start": {"it_is": "a fluoride ion", "its_anions": [{"atom": "F", "its_metals_(and_how_many_O_each_has)": "Ga at 1.87 Å (3 O), Ga at 2.32 Å (4 O), In at 2.44 Å (5 O)", "Bader_charge_e": -0.79}]}, "search": "76 relaxations at neighbouring places, 80 NEBs and 80 saddles, some of which may be the same", "hops": [{"hop": "F moves to another place", "its_move_Å": 2.38, "its_metals": {"kept": "Ga", "lost": "InGa", "gained": "In"}, "from_its_site_at_the_start_and_the_end_Å": [0.4, 2.2], "an_O_ends_within_1_Å_of_where_it_was": true, "saddles_on_the_way": 11, "at_the_highest": "a rearrangement on the way", "film's_change": {"furthest_move": "O by 2.46 Å", "move_over_0.5_Å": "19 O, 1 F, 2 In and 2 Ga", "bonds_broken": "17 In–O and 6 Ga–O", "bonds_made": "15 In–O and 5 Ga–O"}, "saddle": {"its_unstable_mode_moves_most": "O", "its_anions": [{"atom": "F", "its_metals_(and_how_many_O_each_has)": "Ga at 1.98 Å (4 O), Ga at 2.12 Å (4 O), In at 2.27 Å (5 O)", "Bader_charge_e": -0.8}], "moving_O's_metals": "Ga at 1.83 Å (4 O), Ga at 1.97 Å (5 O)", "atoms_within_3.5_Å_of_the_moving_O_xyz": "O 0.00 0.00 0.00; Ga 0.15 -1.79 0.32; Ga -1.71 0.67 0.72; F -1.08 -1.98 -1.40; O -1.56 2.16 -0.35; In 0.45 2.67 -0.23; In 1.58 -0.15 -2.22; O 1.45 -1.80 1.65; O -1.53 -0.46 2.39; In 0.45 0.48 2.95; O 0.15 2.36 1.93; O 2.88 -0.96 -0.69; O -3.14 -0.34 -0.12; O 1.82 1.95 -1.82; O -1.00 -2.93 1.23", "imaginary_wavenumber_cm⁻¹": 55}, "end": {"it_is": "a fluoride ion", "its_anions": [{"atom": "F", "its_metals_(and_how_many_O_each_has)": "Ga at 2.06 Å (4 O), In at 2.10 Å (5 O)", "Bader_charge_e": -0.8}]}, "end_over_the_start_eV": {"r²SCAN": 0.09, "HSE06": 0.16, "DD-PBE0": 0.17, "HISS": 0.3}, "barrier_eV": {"r²SCAN": 0.81, "HSE06": 0.87, "DD-PBE0": 0.88, "HISS": 1.01, "HSE06, relaxed": 0.85}, "barrier's_range_across_methods": {"eV": 0.21, "percent_of_their_mean": 23}, "zero-point_change_eV": -0.06, "other_saddles_that_slow_it": [{"over_r²SCAN's_highest_eV": {"r²SCAN": -0.07, "HSE06": -0.06, "DD-PBE0": -0.05, "HISS": -0.03}, "imaginary_wavenumber_cm⁻¹": 101, "zero-point_change_eV": -0.07, "prefactor_THz": {"100 °C": 960.0, "250 °C": 800.0, "400 °C": 740.0}}], "rates": {"100 °C": {"prefactor_THz": 2900.0, "log10_of_the_rate_per_second": {"r²SCAN": 4.5, "HSE06": 3.5, "DD-PBE0": 3.4, "HISS": 1.5, "HSE06, relaxed": 3.7}, "range_in_decades": 3.0}, "250 °C": {"prefactor_THz": 2600.0, "log10_of_the_rate_per_second": {"r²SCAN": 7.4, "HSE06": 6.7, "DD-PBE0": 6.7, "HISS": 5.2, "HSE06, relaxed": 6.9}, "range_in_decades": 2.2}, "400 °C": {"prefactor_THz": 2400.0, "log10_of_the_rate_per_second": {"r²SCAN": 9.1, "HSE06": 8.5, "DD-PBE0": 8.5, "HISS": 7.3, "HSE06, relaxed": 8.6}, "range_in_decades": 1.7}}, "notes": ["At the end, relaxing in HSE06 led to another structure, with a move of 0.5 Å, so that has no value.", "Its prefactor is unusually large, as the modes are much softer at the saddle. The harmonic rate may be too high.", "Its rates count the other saddle given too, while the barrier and the prefactor beside them are those of r²SCAN's highest alone. A height over it is from single points at both saddles, as the search left them, with spin tested only at a narrow gap. Relaxed HSE06 takes HSE06's.", "Much of the cell rearranges on the way, so its barrier and prefactor may depend strongly on the cell's size."]}], "barriers_of_the_other_hops_that_were_found,_in_r²SCAN_at_the_lower_cutoff_eV": [0.97, 2.42, 2.78, 2.9, 2.99, 3.04, 3.06], "notes": ["While its hops were searched, it settled 0.15 eV under the first search's lowest form, in r²SCAN, and they start from there.", "r²SCAN's search also met a minimum 0.33 eV under the start, with the defect 3.0 Å away and 30 of the atoms moved by over 0.5 Å. That may be a gain of the film's own."]}], "note_on_the_runs": "A run of rough relaxations has up to four, with the time of all and the steps of the longest.", "run_times": ["rough r²SCAN relaxations of a search, in our DFT code, 21 runs (180 atoms): 468 to 1,799 s each on 4 vCPUs (AMD EPYC, AMD EPYC 9755, Intel Xeon).", "rough r²SCAN bands, with their saddles and descents, in our DFT code, 80 runs (180 atoms): 202 to 8,671 s each on 4 vCPUs (AMD EPYC, AMD EPYC 9755, Intel Xeon).", "r²SCAN saddle search and single point, in our DFT code (180 atoms): 224 s on 8 vCPUs (AMD EPYC).", "single points in HSE06, DD-PBE0, HISS, with the search for lower states, in our DFT code, 2 runs (180 atoms): 40 to 41 s each on one H100.", "HSE06 saddle search and single point, in our DFT code (180 atoms): 33 s on one H100.", "r²SCAN relaxation and single point, in our DFT code (180 atoms): 192 s on 8 vCPUs (AMD EPYC).", "HSE06 relaxation and single point, in our DFT code (180 atoms): 29 s on one H100.", "the whole cell's rough r²SCAN force constants, by finite differences, in our DFT code, 5 runs (180 atoms): 229 to 292 s each on one H100.", "single points in r²SCAN, HSE06, DD-PBE0, HISS, with the search for lower states, in our DFT code, 4 runs (180 atoms): 41 to 46 s each on one H100."]}